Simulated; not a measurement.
{"material": "Fddd RuGa₂(111) on I4₁/amd CaCrO₄(101)", "family": "junctions of semiconductors and insulators", "design": {"substrate": "CaCrO4", "film": "RuGa2", "fit": 1}, "method": "One abrupt interface between two stoichiometric slabs in vacuum, at 0 K, with the film strained to the substrate. Indices are on the axes of each space group's standard setting. Each crystal was relaxed beforehand in r²SCAN+rVV10 in VASP. The learned potential PET-MAD ranked its faces and endings, and with D3 chose the arrangement, and but for magnetic metals and some other magnets set the film's thinning and inner displacements and each slab's far face, which DFT holds as they are. r²SCAN+rVV10 in our DFT code (PAW, 480 eV, dipole correction) relaxed up to 6 Å on each side of the interface, and the same atoms of each slab alone, for up to three pairs of endings. The values are those of the pair with the highest work of separation less the cost of its two cuts, which is the potential's less what the bare slabs gain in DFT. Band edges are those of the unstrained bulk crystals in HSE06, plus any spin–orbit shift from r²SCAN in VASP, lined up by the atoms' potentials in each slab's middle, and followed to the interface along any field there.", "check_against_measurements": {"summary": "The valence offsets were compared with published measurements on 103 pairs, whatever face was measured, and the conduction offsets on 40, many of them derived from measured gaps. They were 0.91 and 0.93 eV off (root mean square). Half of the valence offsets were within 0.38 eV, but 19 missed by over 1 eV, and the worst by 3.9 eV. Sorted afterwards, those with a face that is said to be made neutral by a partly filled plane, or with a warning of a field, did no better than predicting no change, and those with a gap of over 6 eV were about 1.2 eV off. The work and the dipole are unchecked. About a fifth of the library was added after this comparison: most of its magnets, ordered alloys and semimetals, every crystal of over 24 atoms, and those with Pr, Nd or a noble gas.", "properties": {"valence offset": {"bar": "missed, with a mean error in a change of 0.92 eV, against a bar of 0.35 and 1.76 for predicting no change", "least_change_taken_as_resolved": "0.95 eV"}, "conduction offset": {"bar": "missed, with a mean error in a change of 0.70 eV, against a bar of 0.35 and 1.42 for predicting no change", "least_change_taken_as_resolved": "0.95 eV"}}}, "known_limit": "Our DFT code often warns that a k-mesh, which is shifted off Γ, lacks the crystal's symmetry. For 107 bulk crystals with that warning, the HSE06 gaps were within 0.1 eV of VASP's. Its effect on the slabs is untested.", "warnings": ["Nothing tests how far the two crystals would react in time, or whether this interface could be grown. Other faces, endings or oxygen contents can give very different values."], "caution": "Some of these results are doubtful; see the notes after them.", "substrate": {"formula": "CaCrO4", "space_group": "I4_1/amd", "lattice_lengths_A": [7.217, 7.217, 6.256], "face": "(101)", "cells_in_the_ending": 1, "outer_planes_before_relaxing": "Ca, O₂ at 0.4 Å, O at 0.7 Å, CrO at 1.1 Å", "on_the_relaxed_bare_face": "each element's outermost atom lies at a depth of 0.0 Å for O, 0.0 Å for Ca and 0.7 Å for Cr", "hse06_gap_eV": 3.56, "r2scan_rvv10_gap_without_spin_orbit_coupling_eV": 2.47, "spin_orbit_coupling_included": false, "bare_ionisation_energy_eV": 6.81, "bare_electron_affinity_eV": 3.25}, "film": {"formula": "RuGa2", "space_group": "Fddd", "lattice_lengths_A": [4.714, 8.158, 8.668], "face": "(111)", "cells_in_the_ending": 1, "outer_planes_before_relaxing": "Ga, RuGa at 1.1 Å, RuGa at 2.3 Å", "on_the_relaxed_bare_face": "each element's outermost atom lies at a depth of 0.0 Å for Ga and 1.0 Å for Ru", "note": "The lattice lengths are the unstrained crystal's, and the bare levels the strained film's.", "hse06_gap_eV": 0.59, "r2scan_rvv10_gap_without_spin_orbit_coupling_eV": 0.28, "spin_orbit_coupling_included": true, "bare_ionisation_energy_eV": 4.29, "bare_electron_affinity_eV": 3.7}, "fit": "3 cells of RuGa₂(111) on 2 of CaCrO₄(101), with [01-1] along [1-1-1], in 68.9 Å² and 204 atoms; the film is strained by +2.1% and −0.3% in the plane and −0.3% along its normal", "values": {"valence_offset_eV": 3.6, "conduction_offset_eV": 0.63, "work_of_separation_J_per_m2": 1.02, "shortest_distance_across_A": 1.86, "interface_dipole_eV": 1.08, "alignment": "a broken gap (type III), with the lower conduction edge in CaCrO₄ and the higher valence edge in RuGa₂"}, "standard_errors": {"valence_offset_eV": 0.2, "conduction_offset_eV": 0.2, "interface_dipole_eV": 0.2}, "definitions": {"valence_offset_eV": "The film's valence edge less the substrate's.", "conduction_offset_eV": "The film's conduction edge less the substrate's.", "work_of_separation_J_per_m2": "The energy to part the interface into two relaxed slabs, with the film still strained.", "shortest_distance_across_A": "The shortest distance between an atom of the substrate and one of the film.", "interface_dipole_eV": "How far joining raises the film's levels against the substrate's, from where a common vacuum level puts them.", "standard_errors": "Rough allowances for tied endings, a field in a slab, charge in r²SCAN's bands or a semimetal's gap on the k-mesh. They aren't statistical, and leave out the method's own error."}, "search": ["the learned potential PET-MAD, with D3's dispersion, relaxed 32 placings of 2 pairs of endings, and has a work of separation of 1.10 J/m² for this one", "CaCrO₄ ends, before relaxing and in one cell of its face, in Ca, O₂ at 0.4 Å, O at 0.7 Å, CrO at 1.1 Å", "RuGa₂ ends, before relaxing and in one cell of its face, in Ga, RuGa at 1.1 Å, RuGa at 2.3 Å"], "other_endings": ["in the same DFT with CaCrO₄ ending in O, CrO at 1.7 Å, O₂ at 2.4 Å, Ca at 2.8 Å, which ranks 0.23 J/m² behind: valence offset +3.55 eV, conduction offset +0.58 eV, dipole −1.89 eV and work of separation 0.85 J/m², with a bare ionisation energy of 9.73 eV for CaCrO₄ and Ga–O nearest across (its joined cell's furthest atom, of Ga, moved 0.92 Å; less sure, for charge in r²SCAN's own bands and states deep in a bare slab's gap)"], "bonding": "shortest distance across 1.86 Å (Ga–O, the film's atom first); contacts within 1.17 times their covalent radii and 0.7 Å of both atoms' shortest: Ga–O 4.4 per nm² at 1.86–1.90 Å, Ru–Ca 1.5 per nm² at 3.02 Å, Ga–Ca 4.4 per nm² at 3.29–3.43 Å", "structure": {"cell_A": [[5.986, 0.0, 0.0], [-2.716, 11.516, 0.0], [0.0, 0.0, 53.76]], "symbols": "Ca O O O O Cr Cr O O O O Ca Ca O O O O Cr Cr O O O O Ca Ca O O O O Cr Cr O O O O Ca Ca O O O O Cr Cr O O O O Ca Ca O O O O Cr Cr O O O O Ca Ca O O O O Cr Cr O O O O Ca Ca O O O O Cr Cr O O O O Ca Ca O O O O Cr Cr O O O O Ca Ga Ga Ru Ru Ga Ga Ga Ga Ru Ru Ga Ga Ga Ga Ru Ru Ga Ga Ga Ga Ru Ru Ga Ga Ga Ga Ru Ru Ga Ga Ga Ga Ru Ru Ga Ga Ga Ga Ru Ru Ga Ga Ga Ga Ru Ru Ga Ga Ga Ga Ru Ru Ga Ga Ga Ga Ru Ru Ga Ga Ga Ga Ru Ru Ga Ga Ga Ga Ru Ru Ga Ga Ga Ga Ru Ru Ga Ga Ga Ga Ru Ru Ga Ga Ga Ga Ru Ru Ga Ga Ga Ga Ru Ru Ga Ga Ga Ga Ru Ru Ga Ga Ga Ga Ru Ru Ga Ga", "substrate_atoms": 96, "positions_from_the_learned_potential_A": [[0.83, 0.63, 6.85], [5.14, 2.22, 6.82], [3.52, 4.34, 6.82], [0.61, 5.0, 7.34], [2.55, 1.91, 7.49], [3.87, 2.92, 7.56], [0.82, 5.15, 8.94], [0.51, 0.39, 9.07], [4.13, 3.13, 9.17], [3.86, 0.03, 9.66], [1.08, 3.7, 9.65], [2.23, 1.68, 10.04], [-0.83, 3.9, 11.22], [3.5, 5.53, 11.65], [0.29, 1.86, 11.65], [3.28, 2.48, 11.97], [0.87, 5.18, 12.32], [0.55, 0.42, 12.41], [3.55, 2.68, 13.59], [4.86, 3.67, 13.69], [0.81, 0.62, 14.03], [2.23, 3.33, 14.36], [3.81, 1.24, 14.36], [0.55, 4.94, 14.78], [1.91, 1.44, 15.96], [0.24, 3.06, 16.38], [4.64, 5.15, 16.38], [0.01, 0.01, 16.7], [3.59, 2.71, 17.05], [4.9, 3.71, 17.14], [0.28, 0.21, 18.32], [1.59, 1.2, 18.42], [-0.82, 3.9, 18.76], [4.95, 0.86, 19.08], [2.17, 4.52, 19.08], [3.26, 2.46, 19.43], [0.27, 4.71, 20.58], [2.92, 0.56, 21.17], [1.37, 2.65, 21.18], [4.36, 3.05, 21.48], [0.3, 0.22, 21.84], [1.62, 1.21, 21.9], [4.65, 3.28, 23.06], [-0.03, 4.28, 23.18], [1.84, 1.36, 23.61], [3.31, 4.1, 23.85], [4.8, 1.95, 24.08], [3.23, 11.43, 24.18], [2.47, 6.39, 6.85], [0.79, 7.97, 6.82], [-0.83, 10.09, 6.82], [2.25, 10.76, 7.34], [-1.8, 7.67, 7.49], [-0.48, 8.68, 7.56], [2.46, 10.91, 8.94], [2.15, 6.14, 9.07], [-0.23, 8.89, 9.17], [-0.5, 5.79, 9.66], [2.71, 9.46, 9.65], [3.86, 7.44, 10.04], [0.81, 9.66, 11.22], [-0.85, 11.29, 11.65], [1.93, 7.62, 11.65], [-1.07, 8.24, 11.97], [2.51, 10.94, 12.32], [2.19, 6.18, 12.41], [-0.81, 8.44, 13.59], [0.51, 9.43, 13.69], [2.45, 6.37, 14.03], [-2.12, 9.08, 14.36], [-0.54, 6.99, 14.36], [2.19, 10.7, 14.78], [3.55, 7.2, 15.96], [1.87, 8.82, 16.38], [0.29, 10.91, 16.38], [1.65, 5.77, 16.7], [-0.76, 8.47, 17.05], [0.55, 9.46, 17.14], [1.91, 5.97, 18.32], [3.23, 6.96, 18.42], [0.81, 9.66, 18.76], [0.59, 6.61, 19.08], [-2.18, 10.28, 19.08], [-1.07, 8.25, 19.45], [1.89, 10.5, 20.65], [-1.29, 6.43, 21.14], [2.99, 8.45, 21.1], [-0.25, 9.22, 21.64], [2.05, 5.97, 21.58], [3.32, 7.01, 21.81], [0.11, 9.32, 23.22], [1.43, 10.3, 23.38], [3.45, 7.15, 23.43], [-1.09, 9.82, 24.31], [0.53, 7.76, 23.83], [1.56, 5.69, 23.77], [3.81, 7.24, 46.94], [0.81, 7.58, 46.38], [-0.54, 5.48, 45.93], [2.52, 6.29, 44.89], [-1.38, 7.83, 44.64], [4.37, 4.68, 43.82], [0.45, 6.18, 43.48], [3.43, 6.94, 42.55], [-0.55, 8.49, 42.21], [-0.66, 5.4, 41.33], [1.34, 6.95, 41.03], [-1.67, 7.69, 40.11], [3.29, 5.34, 39.79], [0.28, 6.08, 38.87], [2.28, 7.63, 38.57], [-0.73, 8.37, 37.65], [4.17, 6.08, 37.35], [1.16, 6.82, 36.43], [3.22, 8.31, 36.11], [0.21, 9.05, 35.19], [-0.88, 6.76, 34.89], [2.1, 7.5, 33.97], [-1.88, 9.05, 33.67], [3.99, 5.94, 32.75], [0.06, 7.44, 32.43], [3.04, 8.18, 31.51], [-0.94, 9.72, 31.21], [-1.06, 6.63, 30.34], [0.95, 8.2, 30.0], [-2.11, 9.05, 29.05], [2.92, 6.66, 28.82], [-0.28, 7.34, 27.94], [4.79, 5.01, 27.7], [-1.05, 9.5, 26.6], [3.53, 7.5, 26.17], [0.65, 7.8, 25.71], [0.72, 3.4, 46.94], [3.71, 3.74, 46.38], [2.37, 1.64, 45.93], [-0.56, 2.45, 44.89], [1.52, 3.99, 44.64], [1.28, 0.84, 43.82], [3.35, 2.34, 43.48], [0.34, 3.1, 42.55], [2.36, 4.65, 42.21], [2.24, 1.57, 41.33], [4.24, 3.11, 41.03], [1.23, 3.85, 40.11], [0.2, 1.5, 39.79], [3.18, 2.24, 38.87], [-0.81, 3.79, 38.57], [2.17, 4.53, 37.65], [1.09, 2.24, 37.35], [4.06, 2.98, 36.43], [0.13, 4.47, 36.11], [3.11, 5.21, 35.19], [2.03, 2.92, 34.89], [5.0, 3.66, 33.97], [1.02, 5.21, 33.67], [0.9, 2.1, 32.75], [2.96, 3.6, 32.43], [-0.04, 4.34, 31.51], [1.96, 5.89, 31.21], [1.84, 2.77, 30.31], [3.85, 4.33, 30.01], [0.86, 5.1, 29.1], [-0.19, 2.75, 28.73], [2.73, 3.48, 27.89], [1.72, 1.19, 27.55], [1.81, 5.82, 26.78], [0.49, 3.71, 26.28], [3.62, 4.51, 25.66], [0.91, 11.08, 46.94], [-2.09, 11.41, 46.38], [2.55, 9.32, 45.93], [-0.38, 10.13, 44.89], [4.42, 0.15, 44.64], [1.47, 8.52, 43.82], [3.54, 10.01, 43.48], [0.52, 10.78, 42.55], [5.26, 0.81, 42.21], [2.42, 9.24, 41.33], [-1.56, 10.79, 41.03], [4.13, 0.01, 40.11], [0.39, 9.18, 39.79], [3.36, 9.92, 38.87], [-0.62, 11.47, 38.57], [5.07, 0.69, 37.65], [1.27, 9.92, 37.35], [-1.74, 10.65, 36.43], [3.03, 0.63, 36.11], [0.02, 1.37, 35.19], [2.21, 10.6, 34.89], [-0.8, 11.34, 33.97], [3.92, 1.37, 33.67], [1.09, 9.78, 32.75], [3.15, 11.28, 32.43], [2.86, 0.5, 31.51], [4.86, 2.05, 31.21], [2.03, 10.48, 30.33], [0.73, 0.49, 29.9], [3.79, 1.21, 29.02], [-0.0, 10.4, 28.78], [3.08, 11.16, 27.4], [1.86, 8.9, 27.6], [4.61, 1.99, 26.58], [0.79, 11.13, 26.42], [2.46, 1.88, 25.28]], "relaxed_positions_A": [[0.83, 0.63, 6.85], [5.14, 2.22, 6.82], [3.52, 4.34, 6.82], [0.61, 5.0, 7.34], [2.55, 1.91, 7.49], [3.87, 2.92, 7.56], [0.82, 5.15, 8.94], [0.51, 0.39, 9.07], [4.13, 3.13, 9.17], [3.86, 0.03, 9.66], [1.08, 3.7, 9.65], [2.23, 1.68, 10.04], [-0.83, 3.9, 11.22], [3.5, 5.53, 11.65], [0.29, 1.86, 11.65], [3.28, 2.48, 11.97], [0.87, 5.18, 12.32], [0.55, 0.42, 12.41], [3.55, 2.68, 13.59], [4.86, 3.67, 13.69], [0.81, 0.62, 14.03], [2.23, 3.33, 14.36], [3.81, 1.24, 14.36], [0.55, 4.94, 14.78], [1.91, 1.44, 15.96], [0.24, 3.06, 16.38], [4.64, 5.15, 16.38], [0.01, 0.01, 16.7], [3.59, 2.71, 17.05], [4.9, 3.71, 17.14], [0.28, 0.21, 18.32], [1.59, 1.2, 18.42], [-0.82, 3.9, 18.76], [4.95, 0.86, 19.08], [2.17, 4.52, 19.08], [3.26, 2.46, 19.46], [0.27, 4.71, 20.62], [2.95, 0.58, 21.14], [1.38, 2.66, 21.14], [4.33, 3.1, 21.44], [0.33, 0.23, 21.81], [1.65, 1.22, 21.89], [4.67, 3.35, 23.01], [-0.01, 4.36, 23.06], [1.88, 1.38, 23.59], [3.34, 4.11, 23.82], [4.89, 2.0, 23.98], [3.25, 11.47, 24.13], [2.47, 6.39, 6.85], [0.79, 7.97, 6.82], [-0.83, 10.09, 6.82], [2.25, 10.76, 7.34], [-1.8, 7.67, 7.49], [-0.48, 8.68, 7.56], [2.46, 10.91, 8.94], [2.15, 6.14, 9.07], [-0.23, 8.89, 9.17], [-0.5, 5.79, 9.66], [2.71, 9.46, 9.65], [3.86, 7.44, 10.04], [0.81, 9.66, 11.22], [-0.85, 11.29, 11.65], [1.93, 7.62, 11.65], [-1.07, 8.24, 11.97], [2.51, 10.94, 12.32], [2.19, 6.18, 12.41], [-0.81, 8.44, 13.59], [0.51, 9.43, 13.69], [2.45, 6.37, 14.03], [-2.12, 9.08, 14.36], [-0.54, 6.99, 14.36], [2.19, 10.7, 14.78], [3.55, 7.2, 15.96], [1.87, 8.82, 16.38], [0.29, 10.91, 16.38], [1.65, 5.77, 16.7], [-0.76, 8.47, 17.05], [0.55, 9.46, 17.14], [1.91, 5.97, 18.32], [3.23, 6.96, 18.42], [0.81, 9.66, 18.76], [0.59, 6.61, 19.08], [-2.18, 10.28, 19.08], [-1.07, 8.25, 19.48], [1.91, 10.5, 20.69], [-1.3, 6.42, 21.1], [3.03, 8.47, 21.09], [-0.15, 9.2, 21.56], [2.04, 5.99, 21.57], [3.32, 7.02, 21.79], [0.17, 9.32, 23.16], [1.49, 10.3, 23.29], [3.47, 7.15, 23.42], [-1.06, 9.88, 24.14], [0.54, 7.77, 23.8], [1.6, 5.7, 23.75], [3.81, 7.29, 46.95], [0.81, 7.62, 46.39], [-0.53, 5.53, 45.94], [2.52, 6.34, 44.89], [-1.38, 7.88, 44.65], [4.37, 4.72, 43.83], [0.45, 6.22, 43.48], [3.43, 6.99, 42.56], [-0.54, 8.53, 42.21], [-0.66, 5.45, 41.33], [1.34, 7.0, 41.04], [-1.67, 7.73, 40.11], [3.29, 5.39, 39.8], [0.28, 6.13, 38.87], [2.28, 7.68, 38.57], [-0.73, 8.42, 37.65], [4.17, 6.13, 37.36], [1.16, 6.86, 36.43], [3.22, 8.36, 36.12], [0.21, 9.09, 35.19], [-0.87, 6.8, 34.89], [2.1, 7.54, 33.97], [-1.88, 9.09, 33.68], [3.99, 5.99, 32.75], [0.06, 7.48, 32.44], [3.04, 8.22, 31.51], [-0.94, 9.77, 31.21], [-1.05, 6.67, 30.32], [0.96, 8.22, 30.0], [-2.12, 9.06, 29.06], [2.94, 6.68, 28.8], [-0.27, 7.35, 27.92], [4.81, 5.01, 27.69], [-1.08, 9.51, 26.64], [3.51, 7.51, 26.16], [0.65, 7.84, 25.69], [0.73, 3.45, 46.95], [3.71, 3.78, 46.39], [2.37, 1.69, 45.94], [-0.56, 2.5, 44.89], [1.52, 4.04, 44.65], [1.28, 0.89, 43.83], [3.35, 2.38, 43.48], [0.34, 3.15, 42.56], [2.36, 4.7, 42.21], [2.24, 1.61, 41.33], [4.24, 3.16, 41.04], [1.23, 3.9, 40.11], [0.2, 1.55, 39.8], [3.18, 2.29, 38.87], [-0.8, 3.84, 38.57], [2.17, 4.58, 37.65], [1.09, 2.29, 37.36], [4.06, 3.02, 36.43], [0.13, 4.52, 36.12], [3.11, 5.26, 35.19], [2.03, 2.97, 34.89], [5.0, 3.71, 33.97], [1.02, 5.25, 33.68], [0.91, 2.15, 32.75], [2.96, 3.64, 32.44], [-0.04, 4.38, 31.51], [1.96, 5.93, 31.21], [1.85, 2.79, 30.31], [3.85, 4.37, 30.03], [0.87, 5.12, 29.12], [-0.18, 2.77, 28.76], [2.75, 3.48, 27.91], [1.71, 1.22, 27.51], [1.81, 5.82, 26.76], [0.54, 3.69, 26.33], [3.64, 4.46, 25.66], [0.91, 11.12, 46.95], [-2.09, 11.46, 46.39], [2.55, 9.37, 45.94], [-0.38, 10.17, 44.89], [4.42, 0.2, 44.65], [1.47, 8.56, 43.83], [3.54, 10.06, 43.48], [0.53, 10.83, 42.56], [5.26, 0.86, 42.21], [2.42, 9.29, 41.33], [-1.56, 10.84, 41.04], [4.13, 0.06, 40.11], [0.39, 9.23, 39.8], [3.36, 9.97, 38.87], [-0.62, 11.52, 38.57], [5.07, 0.74, 37.65], [1.27, 9.97, 37.36], [-1.74, 10.7, 36.43], [3.03, 0.68, 36.12], [0.03, 1.42, 35.19], [2.21, 10.64, 34.89], [-0.8, 11.38, 33.97], [3.92, 1.42, 33.68], [1.09, 9.83, 32.75], [3.15, 11.32, 32.44], [2.86, 0.54, 31.51], [4.86, 2.09, 31.21], [2.03, 10.52, 30.32], [0.73, 0.5, 29.91], [3.79, 1.22, 29.04], [0.0, 10.41, 28.8], [3.07, 11.19, 27.41], [1.86, 8.93, 27.57], [4.63, 2.0, 26.6], [0.78, 11.14, 26.44], [2.52, 1.89, 25.27]], "largest_force_eV_per_A": 0.048}, "notes_on_the_results": {"warnings": ["Alone, the slab of RuGa₂ has states deep in its gap, as a face that isn't fully reconstructed does. Its bare levels, the dipole and the work may therefore be far from a real surface's, and so may the line-up where the crystals hardly bond.", "In r²SCAN's narrower gaps the two crystals' bands overlap, so charge that passes between them may make the offsets too small.", "The joined cell has rearranged, moving an atom of Ga in RuGa₂ by 2.4 Å, and another search could end elsewhere."]}, "run_times": ["structure search with the learned potential PET-MAD and D3 (204 atoms): 443 s on 16 vCPUs (Intel Xeon).", "r²SCAN+rVV10 potentials and edges of a bulk crystal in our DFT code, 2 runs (6 to 12 atoms): 5 to 6 s each on 16 vCPUs (AMD EPYC, Intel Xeon).", "HSE06 band edges of a bulk crystal in our DFT code, 2 runs (6 to 12 atoms): 11 to 21 s each on 16 vCPUs (AMD EPYC, Intel Xeon).", "r²SCAN+rVV10 relaxation of a slab in our DFT code, 5 runs (96 to 204 atoms): 71 to 3,365 s each on 16 vCPUs (AMD EPYC, Intel Xeon).", "r²SCAN+rVV10 single point of a slab in our DFT code, 5 runs (96 to 204 atoms): 47 to 592 s each on 16 vCPUs (AMD EPYC)."]}